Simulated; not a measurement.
{"series": "C at the Σ3 (112)[1-10] symmetric tilt boundary of fcc metals", "what_changes": "the host", "about": "These values are gathered from the members' own records, and the series may have further members that aren't given here. A pair of members is compared in the methods that have both. The methods disagree on it if two put it in opposite orders, each by more than any stated margin, and it's otherwise too close to tell if one is within that margin. Signs are counted likewise. A percentage is null where the mean size is within the margin. Agreement between methods doesn't show that they're right.", "quantities": [{"quantity": "segregation energy, in eV: the guest's lowest form at the boundary less its lowest in the bulk, so negative where it's bound", "methods_and_checks": ["r²SCAN relaxations, from a learned potential's search, with the other methods as single points on those structures, scaled to their own lattices. They're at 0 K, with one guest in a small periodic cell. In our tests on 14 cases in metals, twice the area moved the lowest segregation energy by 0.04 eV on average (6% of the mean size, and at most 0.20 eV), and the change in the work of separation by 0.05 eV on average (5% of the mean size, and at most 0.39 eV). Harder searches on other potentials found a form over 0.05 eV lower, in the bulk or at the boundary, in none of 40 random cases, and on the faces in 1 of 40. This sort missed its lab check, of segregation energies in metals. Differences between guests' enthalpies in one metal were off by 0.43 eV, or 139% of their measured size. The median of three of our higher-energy boundaries stood for a polycrystal. Ours is the lowest site's energy at 0 K, while a measurement is made hot, and averages over many sites."], "members": [{"member": "Cu", "r²SCAN": -0.57, "PBEsol": -0.61, "RPBE": -0.4}, {"member": "Rh", "r²SCAN": -0.46, "PBEsol": -0.55, "RPBE": -0.34}, {"member": "Ir", "r²SCAN": -1.06, "PBEsol": -1.12, "RPBE": -0.92}], "agreement": {"margin": 0.05, "all methods": {"on_each_member's_sign": {"agree": 3, "disagree": 0}, "on_each_pair's_order": {"agree": 3, "disagree": 0}}, "PBEsol against r²SCAN": {"on_each_member's_sign": {"agree": 3, "disagree": 0}, "on_each_pair's_order": {"agree": 3, "disagree": 0}, "mean_difference": -0.0633, "mean_absolute_difference_as_percent_of_the_mean_size": 9.1, "mean_absolute_difference_in_changes_between_members_as_percent_of_their_mean_size": 8.3}, "RPBE against r²SCAN": {"on_each_member's_sign": {"agree": 3, "disagree": 0}, "on_each_pair's_order": {"agree": 3, "disagree": 0}, "mean_difference": 0.143, "mean_absolute_difference_as_percent_of_the_mean_size": 20.6, "mean_absolute_difference_in_changes_between_members_as_percent_of_their_mean_size": 8.3}}}, {"quantity": "change in the ideal work of separation, in eV for each guest, when the boundary is parted into two free faces, with the guest in its lowest form on or just under either face", "methods_and_checks": ["r²SCAN relaxations, from a learned potential's search, with the other methods as single points on those structures, scaled to their own lattices. They're at 0 K, with one guest in a small periodic cell. In our tests on 14 cases in metals, twice the area moved the lowest segregation energy by 0.04 eV on average (6% of the mean size, and at most 0.20 eV), and the change in the work of separation by 0.05 eV on average (5% of the mean size, and at most 0.39 eV). Harder searches on other potentials found a form over 0.05 eV lower, in the bulk or at the boundary, in none of 40 random cases, and on the faces in 1 of 40. This sort passed its lab check, of the sign of a guest's effect on cohesion in metals. Most of those measurements are loose, and the size of the change is unchecked."], "members": [{"member": "Cu", "r²SCAN": -0.19, "PBEsol": -0.13, "RPBE": -0.19}, {"member": "Rh", "r²SCAN": -0.7, "PBEsol": -0.62, "RPBE": -0.67}, {"member": "Ir", "r²SCAN": -1.51, "PBEsol": -1.26, "RPBE": -1.4}], "agreement": {"margin": 0.05, "all methods": {"on_each_member's_sign": {"agree": 3, "disagree": 0}, "on_each_pair's_order": {"agree": 3, "disagree": 0}}, "PBEsol against r²SCAN": {"on_each_member's_sign": {"agree": 3, "disagree": 0}, "on_each_pair's_order": {"agree": 3, "disagree": 0}, "mean_difference": 0.13, "mean_absolute_difference_as_percent_of_the_mean_size": 16.2, "mean_absolute_difference_in_changes_between_members_as_percent_of_their_mean_size": 14.4}, "RPBE against r²SCAN": {"on_each_member's_sign": {"agree": 3, "disagree": 0}, "on_each_pair's_order": {"agree": 3, "disagree": 0}, "mean_difference": 0.0467, "mean_absolute_difference_as_percent_of_the_mean_size": 5.8, "mean_absolute_difference_in_changes_between_members_as_percent_of_their_mean_size": 8.3}}}]}